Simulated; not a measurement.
{"formula": "K8CaSe6", "space_group": "I-42m", "property": "Bader charges", "method": {"name": "r²SCAN+rVV10, with Bader's analysis of the density", "program": "our DFT code", "known_error": "In our tests on over 100 crystals, our DFT code's and VASP's mean charges of an element differed by 0.01 e in the median, and by about 0.3 e at most, in perchlorates, where our DFT code's match a calculation with all the electrons."}, "notes": ["Sites are numbered by element in the order of the structure's list, and are given only where an element's atoms differ by 0.05 e or more.", "A Bader charge is not an oxidation state: in a salt it's usually smaller, and in an alloy it also counts how the atoms share the space.", "Our own script averages the atoms' charges, and gives any maximum of the density on a bond between two like atoms of a non-metal or metalloid to those atoms.", "Electrons between the atoms, as in an electride, count as an atom's unless the density has a maximum there."], "structure": {"cell": {"a": 12.62, "c": 5.62}, "sites": [["K", "16j", 0.0893, 0.276, 0.2672], ["Ca", "2a", 0, 0, 0], ["Se", "4c", 0, 0.5, 0], ["Se", "8i", 0.1469, 0.1469, 0.7756]], "relaxed_in": "r²SCAN+rVV10", "starting_structure": "a guess, made by putting other elements into a structure that a learned potential had relaxed, and scaling its cell"}, "values": {"mean_charges_e": {"K": 0.77, "Ca": 1.48, "Se": -1.28}, "charges_of_unlike_sites_e": {"Se1": -0.84, "Se2": -1.49}, "mean_basin_volumes_Å3": {"K": 21.0, "Ca": 16.9, "Se": 43.7}}, "ground_state": {"method": "r²SCAN+rVV10", "program": "our DFT code", "energy_above_hull_meV_per_atom": 26, "magnetic_order": "none"}, "run_times": {"this_property": ["Our DFT code, r²SCAN+rVV10 single point with Bader charges (15 atoms, 192 k-points): 25 s on 16 vCPUs (Intel Xeon)."]}}